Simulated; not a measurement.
{"title": "Ordered monolayers of R–Si(OH)₃ (R = 1H,1H,2H,2H-perfluorodecyl) on hydroxylated wurtzite ZnO(0001), with 5.6 bridging OH per nm²", "method": "Plane-wave PAW DFT in VASP 6.6.1, at 0 K with no vibrations. rev-vdW-DF2 relaxed the structures, and r²SCAN+rVV10, optB88-vdW and BEEF-vdW are single points on those. The three vdW-DFs use VASP's recommended PAW datasets at 500 eV, and r²SCAN+rVV10 harder ones at 600 eV. The single points have real-space projectors, a dipole correction and on a metal a finer mesh of k-points than the relaxations. Smearing is Gaussian, of 0.15 eV on a metal and otherwise 0.03, and energies are extrapolated to none. At each density, rigid molecules with extended chains were packed from random starts, the learned potential PET-MAD-S with D3 relaxed and varied the best of those, and DFT relaxed the lowest few. The free molecule is the lowest of up to four conformers, with its chain extended.", "known_errors": "This kind of calculation missed our marks against measured monolayers, each of which was compared at its measured density, or else at the one with the lowest energy per molecule. For 33 layers the change of work function was off by 0.5 to 0.6 eV (69 to 87%, by the functional), mostly too negative, which is about as poor as guessing one value. Only 8 of those were measured from a clean face, and there rev-vdW-DF2 was off by 0.4 eV (56%). The tilts of 22 were off by 23° (109%), mostly too large. The thicknesses of 13 were off by 18%, and the densities of 18 by 19%, both mostly too small. The energies are unchecked. A second, harder search of 55 random layers found a packing over 0.1 eV lower for 3 of them, by up to 0.3 eV (16%). It moved their changes of work function, which depend strongly on the packing, by about 0.14 eV (12%) on average, and by up to 1.6 eV. Finer k-points moved 16 layers' energies by at most 0.02 eV (0.3% on average). The layer is a perfect crystal with at most three molecules in its cell, on a flat face. So small a cell can space the heads unevenly, which overstates a layer's crowding. A real layer has disordered chains, domains and pinholes, and may rebuild the face, as thiolates do on Cu, Ag and Au by binding adatoms. The search started from the stated form of the head, with acidic protons free to move, so another form may be lower. No barrier to forming the layer, or to its falling apart, was calculated. The energies leave out the entropy that a gas loses on binding, and any solvent, so they don't by themselves say which density forms. Its silanols aren't condensed with each other, as a real silane layer's partly are.", "face": {"name": "hydroxylated wurtzite ZnO(0001), with 5.6 bridging OH per nm²", "made": "The slab was cut from the bulk crystal, with 4 bilayers, of which the lowest 2 are held. It has one OH for every two top Zn, at places that were sought with the learned potential PET-MAD and ranked in r²SCAN+rVV10. Its back has H on half of the O, which fills its bands. It keeps the lattice constants of r²SCAN+rVV10, and was relaxed again in each layer's own cell.", "caveat": "The slab is undoped, so the field of the crystal's spontaneous polarisation isn't screened by carriers."}, "molecule": {"formula": "C₁₀H₇F₁₇O₃Si", "smiles": "O[Si](O)(O)CCC(F)(F)C(F)(F)C(F)(F)C(F)(F)C(F)(F)C(F)(F)C(F)(F)C(F)(F)F", "R": "1H,1H,2H,2H-perfluorodecyl"}, "equation": "O–H* + R–Si(OH)₃ → O–Si(OH)₂R* + H₂O", "notation": "* marks what is on the face, and a negative energy is downhill from the clean face and the gas. A tilt is from the face's normal, and the thickness runs from the clean face's highest atom to each molecule's highest, both other than H, and is averaged over the cell's molecules. The change of work function is that of the vacuum level over the face, against that under the slab. It leaves out band bending.", "layers": [{"molecules_per_nm²": 3.7, "area_per_molecule_Å²": 27.0, "molecules_in_the_cell": 2, "k_points": "3×2", "energy_of_the_equation_per_molecule_eV": {"rev-vdW-DF2": -1.97, "r²SCAN+rVV10": -2.26, "optB88-vdW": -2.54, "BEEF-vdW": -1.84}, "energy_per_area_in_rev-vdW-DF2_eV_per_nm²": -7.3, "change_of_work_function_eV": {"rev-vdW-DF2": 4.13, "r²SCAN+rVV10": 4.33, "optB88-vdW": 4.16, "BEEF-vdW": 4.22}, "tilt_of_each_tail_degrees": [20, 18], "thickness_Å": 14.9, "gauche_bonds_within_the_cell's_tails": 0, "each_molecule's_bonds_to_the_face_Å": ["Si–O 1.64, O–Zn 1.99, O–Zn 2.10", "Si–O 1.62, O–Zn 2.06"], "packings_relaxed_with_the_potential": 80, "DFT's_other_packings_above_it_eV_per_molecule": [0.05, 0.21], "doubts": ["Some of these results are doubtful; see the notes after them."], "notes_on_the_results": {"doubts": ["Protons moved as it relaxed. In each cell the molecules have given 1 to the face, where by the equation they give none. The values are of the relaxed structure.", "Protons have made water of 1 of the face's own O in each cell, which stays in the layer.", "One of the face's O has moved by 2.0 Å under the layer, and the values include that change of the face."]}}, {"molecules_per_nm²": 2.77, "area_per_molecule_Å²": 36.0, "molecules_in_the_cell": 1, "k_points": "3×3", "energy_of_the_equation_per_molecule_eV": {"rev-vdW-DF2": -2.54, "r²SCAN+rVV10": -2.74, "optB88-vdW": -3.05, "BEEF-vdW": -2.34}, "energy_per_area_in_rev-vdW-DF2_eV_per_nm²": -7.1, "change_of_work_function_eV": {"rev-vdW-DF2": 3.2, "r²SCAN+rVV10": 3.4, "optB88-vdW": 3.23, "BEEF-vdW": 3.29}, "tilt_of_each_tail_degrees": [46], "thickness_Å": 12.0, "gauche_bonds_within_the_cell's_tails": 0, "each_molecule's_bonds_to_the_face_Å": ["Si–O 1.64, O–Zn 1.97, O–Zn 2.05"], "packings_relaxed_with_the_potential": 79, "DFT's_other_packings_above_it_eV_per_molecule": [0.19], "doubts": ["Some of these results are doubtful; see the notes after them."], "notes_on_the_results": {"doubts": ["Protons moved as it relaxed. In each cell the molecules have given 1 to the face, where by the equation they give none. The values are of the relaxed structure.", "Protons have made water of 1 of the face's own O in each cell, which stays in the layer.", "One of the face's O has moved by 2.0 Å under the layer, and the values include that change of the face."]}}, {"molecules_per_nm²": 2.22, "area_per_molecule_Å²": 45.1, "molecules_in_the_cell": 2, "k_points": "2×2", "energy_of_the_equation_per_molecule_eV": {"rev-vdW-DF2": -2.09, "r²SCAN+rVV10": -2.26, "optB88-vdW": -2.55, "BEEF-vdW": -1.87}, "energy_per_area_in_rev-vdW-DF2_eV_per_nm²": -4.6, "change_of_work_function_eV": {"rev-vdW-DF2": 2.46, "r²SCAN+rVV10": 2.61, "optB88-vdW": 2.47, "BEEF-vdW": 2.51}, "tilt_of_each_tail_degrees": [57, 55], "thickness_Å": 10.4, "gauche_bonds_within_the_cell's_tails": 0, "each_molecule's_bonds_to_the_face_Å": ["Si–O 1.65, O–Zn 2.06", "Si–O 1.67, O–Zn 1.94, O–Zn 1.94"], "packings_relaxed_with_the_potential": 78, "DFT's_other_packings_above_it_eV_per_molecule": [0.03, 0.08], "doubts": ["Some of these results are doubtful; see the notes after them."], "notes_on_the_results": {"doubts": ["Protons moved as it relaxed. In each cell the molecules have given 2 to the face, where by the equation they give none. The values are of the relaxed structure.", "Protons have made water of 2 of the face's own O in each cell, which stays in the layer.", "One of the face's O has moved by 1.9 Å under the layer, and the values include that change of the face."]}}], "between_the_densities": {"molecules_per_nm²_with_the_lowest_energy_per_molecule": {"rev-vdW-DF2": 2.77, "r²SCAN+rVV10": 2.77, "optB88-vdW": 2.77, "BEEF-vdW": 2.77}, "one_density_is_within_0.05_eV_of_the_lowest_in_every_method": true, "energy_of_each_added_molecule_eV": {"from 2.22 to 2.77 per nm²": {"rev-vdW-DF2": -4.4, "r²SCAN+rVV10": -4.6, "optB88-vdW": -5.0, "BEEF-vdW": -4.2}, "from 2.77 to 3.70 per nm²": {"rev-vdW-DF2": -0.3, "r²SCAN+rVV10": -0.8, "optB88-vdW": -1.0, "BEEF-vdW": -0.3}}, "note": "An added molecule's energy is a small difference between two layers, which magnifies their errors several times."}, "structure_of_one_layer": {"molecules_per_nm²": 3.7, "cell_Å": [[5.587, 0.0, 0.0], [0.0, 9.677, 0.0], [0.0, 0.0, 48.0]], "atoms_Å": ["O 0.86 1.58 1.96 held", "H 0.86 1.58 1.00 held", "O 3.67 9.65 2.00 held", "Zn 1.90 9.64 2.63 held", "Zn 4.48 8.04 2.59 held", "O 1.75 9.63 4.56 held", "O 4.61 8.04 4.59 held", "Zn 0.86 1.56 5.27 held", "Zn 3.64 9.65 5.17 held", "O 0.86 1.58 7.23", "O 3.63 9.63 7.17", "Zn 1.80 9.65 7.91", "Zn 4.57 8.03 7.85", "O 1.78 9.69 9.90", "O 4.59 8.03 9.82", "Zn 0.82 1.63 10.48", "Zn 3.65 9.63 10.50", "O 5.85 11.27 12.43", "H 4.93 11.65 12.58", "O 0.86 4.80 1.96 held", "H 0.86 4.80 1.00 held", "O 3.67 3.20 2.00 held", "Zn 1.90 3.19 2.63 held", "Zn 4.48 1.58 2.59 held", "O 1.75 3.18 4.56 held", "O 4.61 1.59 4.59 held", "Zn 0.86 4.79 5.27 held", "Zn 3.64 3.20 5.17 held", "O 0.87 4.84 7.25", "O 3.65 3.21 7.17", "Zn 1.79 3.20 7.86", "Zn 4.55 1.57 7.83", "O 1.76 3.21 9.83", "O 4.53 1.56 9.81", "Zn 0.86 4.80 10.56", "Zn 3.62 3.18 10.51", "O 3.42 2.90 12.41", "O 0.86 8.03 1.96 held", "H 0.86 8.03 1.00 held", "O 3.67 6.42 2.00 held", "Zn 1.90 6.42 2.63 held", "Zn 4.48 4.81 2.59 held", "O 1.75 6.40 4.56 held", "O 4.61 4.81 4.59 held", "Zn 0.86 8.02 5.27 held", "Zn 3.64 6.43 5.17 held", "O 0.88 8.02 7.25", "O 3.63 6.41 7.19", "Zn 1.81 6.43 7.98", "Zn 4.57 4.81 7.88", "O 1.83 6.45 10.02", "O 4.60 4.79 9.88", "Zn 0.84 8.08 10.59", "Zn 3.72 6.42 10.62", "O 4.45 6.51 12.46", "Si 4.77 7.98 13.09", "O 6.15 8.63 12.48", "O 3.53 9.06 12.52", "C 4.83 7.96 14.95", "C 3.49 7.81 15.70", "C 3.73 7.20 17.08", "F 4.25 5.93 16.95", "F 4.64 7.96 17.78", "C 2.44 7.10 17.94", "F 2.06 8.39 18.21", "F 1.46 6.52 17.17", "C 2.57 6.28 19.29", "F 2.03 5.04 19.09", "F 3.88 6.14 19.61", "C 1.84 6.95 20.50", "F 0.59 7.33 20.12", "F 2.55 8.06 20.85", "C 1.70 6.03 21.76", "F 2.82 5.26 21.89", "F 0.63 5.20 21.58", "C 1.51 6.83 23.09", "F 2.72 7.32 23.48", "F 0.67 7.88 22.86", "C 0.92 5.98 24.26", "F 1.48 4.74 24.25", "F -0.43 5.86 24.08", "C 1.15 6.59 25.68", "F 0.40 5.90 26.57", "F 2.44 6.49 26.05", "F 0.78 7.89 25.71", "H 5.87 10.28 12.63", "H 2.59 8.89 12.77", "H 5.49 7.11 15.20", "H 5.36 8.86 15.31", "H 2.80 7.13 15.18", "H 2.99 8.78 15.83", "Si 2.48 3.69 13.46", "O 3.19 4.97 14.18", "O 1.15 4.37 12.55", "C 1.97 2.55 14.84", "C 0.75 2.90 15.72", "C 0.90 2.14 17.04", "F 1.15 0.80 16.79", "F 1.99 2.64 17.71", "C -0.34 2.19 17.99", "F -0.85 3.46 17.97", "F -1.27 1.33 17.48", "C -0.03 1.80 19.48", "F 0.49 0.54 19.49", "F 0.88 2.70 19.97", "C -1.24 1.83 20.47", "F -2.27 1.10 19.97", "F -1.65 3.13 20.60", "C -0.86 1.24 21.90", "F 0.49 1.27 22.07", "F -1.27 -0.06 21.95", "C -1.51 2.01 23.10", "F -0.88 3.21 23.23", "F -2.83 2.22 22.84", "C -1.40 1.24 24.47", "F -0.14 0.73 24.61", "F -2.30 0.21 24.46", "C -1.71 2.10 25.74", "F -1.72 1.28 26.82", "F -0.76 3.04 25.93", "F -2.91 2.69 25.63", "H 3.67 5.58 13.54", "H 0.52 4.94 13.05", "H 1.86 1.54 14.44", "H 2.87 2.55 15.48", "H -0.19 2.62 15.24", "H 0.70 3.97 15.97"]}, "run_times": ["rev-vdW-DF2 relaxation of a molecule in VASP, with the learned potential PET-MAD-S choosing the steps, 2 runs (38 atoms): 879 to 1,079 s each on 32 vCPUs (AMD EPYC).", "single points of a molecule in VASP, in rev-vdW-DF2, optB88-vdW, BEEF-vdW (38 atoms): 2,614 s on 32 vCPUs (AMD EPYC).", "single points of a molecule in VASP, in r²SCAN+rVV10 (38 atoms): 759 s on 32 vCPUs (AMD EPYC).", "rev-vdW-DF2 relaxation of a molecule in VASP, with the learned potential PET-MAD-S choosing the steps (3 atoms): 206 s on 8 vCPUs (AMD EPYC).", "single points of a molecule in VASP, in rev-vdW-DF2, optB88-vdW, BEEF-vdW (3 atoms): 410 s on 8 vCPUs (AMD EPYC).", "single points of a molecule in VASP, in r²SCAN+rVV10 (3 atoms): 295 s on 8 vCPUs (AMD EPYC).", "search over packings with the learned potential PET-MAD-S and D3, 2 runs (127 to 165 atoms): 896 to 1,386 s each on 32 vCPUs (AMD EPYC, Intel Xeon).", "rev-vdW-DF2 relaxation in VASP, with the learned potential PET-MAD-S choosing the steps, 14 runs (57 to 165 atoms): 329 to 5,746 s each on 32 vCPUs (AMD EPYC, Intel Xeon).", "single points in VASP, in rev-vdW-DF2, optB88-vdW, BEEF-vdW, 5 runs (57 to 165 atoms): 548 to 8,406 s each on 32 vCPUs (AMD EPYC, Intel Xeon).", "single points in VASP, in r²SCAN+rVV10, 6 runs (38 to 165 atoms): 751 to 5,552 s each on 32 vCPUs (AMD EPYC, Intel Xeon).", "single points in VASP, in rev-vdW-DF2, with spin, 3 runs (73 to 165 atoms): 679 to 2,851 s each on 32 vCPUs (AMD EPYC, Intel Xeon).", "search over packings with the learned potential PET-MAD-S and D3 (73 atoms): 529 s on 16 vCPUs (Intel Xeon).", "rev-vdW-DF2 relaxation in VASP, with the learned potential PET-MAD-S choosing the steps, 2 runs (38 atoms): 505 to 2,140 s each on 16 vCPUs (AMD EPYC).", "single points in VASP, in rev-vdW-DF2, optB88-vdW, BEEF-vdW (38 atoms): 913 s on 16 vCPUs (Intel Xeon)."]}